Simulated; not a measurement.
{"formula": "La2(SeO4)3", "space_group": "R-3c", "property": "Bader charges", "method": {"name": "r²SCAN, with Bader's analysis of the density", "program": "our DFT code", "known_error": "In our tests on over 100 crystals, our DFT code's and VASP's mean charges of an element differed by 0.01 e in the median, and by about 0.3 e at most, in perchlorates, where our DFT code's match a calculation with all the electrons."}, "notes": ["A Bader charge is not an oxidation state: in a salt it's usually smaller, and in an alloy it also counts how the atoms share the space.", "Our own script averages the atoms' charges, and gives any maximum of the density on a bond between two like atoms of a non-metal or metalloid to those atoms.", "The remaining notes are on the crystal's structure and ground state.", "The gap in r²SCAN is typically 20 to 30% too narrow, by our tests."], "caution": "The crystal's structure or ground state is in some doubt; see the notes after the results.", "structure": {"cell": {"a": 10.018, "c": 25.854}, "sites": [["La", "12c", 0, 0, 0.1426], ["Se", "18e", 0.2806, 0, 0.25], ["O", "36f", 0.0338, 0.2161, 0.9065], ["O", "36f", 0.0323, 0.2033, 0.1992]], "relaxed_in": "r²SCAN", "starting_structure": "a guess, made by putting other elements into another crystal's structure, and relaxing or resizing it with learned potentials"}, "values": {"mean_charges_e": {"La": 2.36, "Se": 3.07, "O": -1.16}, "mean_basin_volumes_Å3": {"La": 19.7, "Se": 8.4, "O": 19.2}}, "ground_state": {"method": "r²SCAN", "program": "our DFT code", "energy_above_hull_meV_per_atom": 31, "magnetic_order": "none"}, "notes_on_the_results": {"notes": ["The basins leave out 21% of the cell, where the density is under 0.001 electrons per bohr³.", "The remaining notes are on the crystal's structure and ground state.", "The crystal lies 31 meV per atom above another structure of this formula, one built by analogy with a form of Pr₂S₃O₁₂, in space group C2/c."]}, "run_times": {"this_property": ["Our DFT code, r²SCAN single point with Bader charges (34 atoms, 4×4×4 k-mesh): 20 s on 16 vCPUs (AMD EPYC)."]}}